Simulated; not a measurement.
{"formula": "Hf3Ti2Ir3", "space_group": "P6_3/mcm", "property": "orbital make-up of the electronic states", "method": {"name": "r²SCAN, with Löwdin's projections of the states", "program": "our DFT code", "known_error": "In our tests on 61 crystals, our DFT code and VASP agreed within 0.05 eV on a centre and 1 point on a share nine times in ten, but another choice of orbitals often changes a share by 10 to 60% of itself, and typically moves a centre by 0.1 eV, or by 0.3 for an early metal's d and 0.7 for a metal's p."}, "notes": ["Our DFT code projects the states on free atoms' orbitals, made orthogonal by Löwdin's method, and our own script averages over energy, so counts and shares are approximate.", "A shell's centre is the mean energy of the middle 80% of its filled states, over all its element's atoms, and its marks are the means around their 10% and 90% points. Its count includes its share of the bonds, so a formally empty shell has one too.", "Energies are from the Fermi level, and states are counted down to −12 eV, or −17 for Hf 5d and Ti 3d. A shell may have gaps between its marks, so its centre is a mean and needn't be a level. Weight in a distant band can pull a mark far out, and the centre too.", "Densities of states are of both spins, and are converged to about 5%, except beside narrow peaks and in dips. Those at the Fermi level are averaged over about 0.1 eV, so beside a steep edge they take in its tail.", "The rest of the states lies in shells that aren't named, such as most elements' outer s, or in no orbital, as between the atoms. Most metals' empty p shells aren't projected on, so their neighbours' counts and shares take in part of that weight.", "These states are calculated without spin–orbit coupling, which would split Hf 5d and Ir 5d."], "caution": "The crystal's structure or ground state is in some doubt; see the notes after the results.", "values": {"filled_shells": {"Hf 5d": {"electrons_per_atom": 3.0, "centre_eV": -2.49, "lower_mark_eV": -4.9, "upper_mark_eV": -0.3}, "Ti 3d": {"electrons_per_atom": 2.9, "centre_eV": -2.06, "lower_mark_eV": -4.7, "upper_mark_eV": -0.2}, "Ir 5d": {"electrons_per_atom": 7.9, "centre_eV": -3.37, "lower_mark_eV": -4.8, "upper_mark_eV": -1.8}}, "states_at_the_fermi_level_per_eV_per_atom": 0.91, "mean_states_per_eV_per_atom_in_ranges_from_the_fermi_level": {"−1.5 to 0 eV": 0.81, "−0.3 to 0 eV": 0.98, "0 to 0.3 eV": 0.98, "0 to 1.5 eV": 0.86}, "shares_at_the_fermi_level_percent": {"Hf 5d": 36, "Ti 3d": 34, "Ir 5d": 10, "the rest": 20}, "states_at_the_fermi_level_per_eV_per_atom_of_its_element": {"Hf 5d": 0.87, "Ti 3d": 1.26, "Ir 5d": 0.24}}, "structure": {"cell": {"a": 7.85, "c": 5.236}, "sites": [["Hf", "6g", 0.2445, 0, 0.25], ["Ti", "4d", "1/3", "2/3", 0], ["Ir", "6g", 0.5963, 0, 0.25]], "relaxed_in": "r²SCAN", "starting_structure": "a guess, made by putting other elements into another crystal's structure, and relaxing or resizing it with learned potentials"}, "ground_state": {"method": "r²SCAN", "program": "our DFT code", "energy_above_hull_meV_per_atom": 0, "magnetic_order": "antiferromagnetic", "kind_of_order_is_decided_in_this_method": false}, "notes_on_the_results": {"notes": ["Within 1.5 eV of the Fermi level the density of states, per eV and atom and averaged over about 0.1 eV, is highest (1.31) at +1.40 eV. Within 1.5 eV of the Fermi level it is lowest (0.30) at +0.65 eV.", "The remaining notes are on the crystal's structure and ground state.", "The magnetic order is undecided, since the lowest states are too close to rank with confidence. DFT often gives a metal weak moments that the real one lacks, so this one's may not be real."]}, "run_times": {"this_property": ["Our DFT code, r²SCAN single point with density of states (16 atoms, 252 k-points, 1,300-point k-mesh for the density of states, spin-polarised): 4.4 min on 16 vCPUs (Intel Xeon)."]}}